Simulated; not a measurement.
{"material": "P2/c MgWO₄(010) on P-3c1 Mg₄Ta₂O₉(0001)", "family": "junctions of semiconductors and insulators", "design": {"substrate": "Mg4Ta2O9", "film": "MgWO4", "fit": 1}, "method": "One abrupt interface between two stoichiometric slabs in vacuum, at 0 K, with the film strained to the substrate. Indices are on the axes of each space group's standard setting. Each crystal was relaxed beforehand in r²SCAN+rVV10 in VASP. The learned potential PET-MAD ranked its faces and endings, and with D3 chose the arrangement, and but for magnetic metals and some other magnets set the film's thinning and inner displacements and each slab's far face, which DFT holds as they are. r²SCAN+rVV10 in our DFT code (PAW, 480 eV, dipole correction) relaxed up to 6 Å on each side of the interface, and the same atoms of each slab alone, for up to three pairs of endings. The values are those of the pair with the highest work of separation less the cost of its two cuts, which is the potential's less what the bare slabs gain in DFT. Band edges are those of the unstrained bulk crystals in HSE06, plus any spin–orbit shift from r²SCAN in VASP, lined up by the atoms' potentials in each slab's middle, and followed to the interface along any field there.", "check_against_measurements": {"summary": "The valence offsets were compared with published measurements on 103 pairs, whatever face was measured, and the conduction offsets on 40, many of them derived from measured gaps. They were 0.91 and 0.93 eV off (root mean square). Half of the valence offsets were within 0.38 eV, but 19 missed by over 1 eV, and the worst by 3.9 eV. Sorted afterwards, those with a face that is said to be made neutral by a partly filled plane, or with a warning of a field, did no better than predicting no change, and those with a gap of over 6 eV were about 1.2 eV off. The work and the dipole are unchecked. About a fifth of the library was added after this comparison: most of its magnets, ordered alloys and semimetals, every crystal of over 24 atoms, and those with Pr, Nd or a noble gas.", "properties": {"valence offset": {"bar": "missed, with a mean error in a change of 0.92 eV, against a bar of 0.35 and 1.76 for predicting no change", "least_change_taken_as_resolved": "0.95 eV"}, "conduction offset": {"bar": "missed, with a mean error in a change of 0.70 eV, against a bar of 0.35 and 1.42 for predicting no change", "least_change_taken_as_resolved": "0.95 eV"}}}, "warnings": ["Only those faces of Mg₄Ta₂O₉ that have small cells were tried, so it may have one of lower energy.", "Nothing tests how far the two crystals would react in time, or whether this interface could be grown. Other faces, endings or oxygen contents can give very different values."], "substrate": {"formula": "Mg4Ta2O9", "space_group": "P-3c1", "lattice_lengths_A": [5.135, 5.135, 13.96], "face": "(0001)", "cells_in_the_ending": 1, "outer_planes_before_relaxing": "Mg, O₃ at 1.0 Å, Ta at 1.8 Å, Mg at 2.4 Å", "on_the_relaxed_bare_face": "each element's outermost atom lies at a depth of 0.0 Å for Mg, 0.3 Å for O and 1.2 Å for Ta", "hse06_gap_eV": 5.89, "r2scan_rvv10_gap_without_spin_orbit_coupling_eV": 4.82, "spin_orbit_coupling_included": true, "bare_ionisation_energy_eV": 6.44, "bare_electron_affinity_eV": 0.55}, "film": {"formula": "MgWO4", "space_group": "P2/c", "lattice_lengths_A": [4.658, 5.651, 4.908], "face": "(010)", "cells_in_the_ending": 1, "outer_planes_before_relaxing": "MgO₂, W at 1.1 Å, O₂ at 1.5 Å, O₂ at 2.7 Å", "on_the_relaxed_bare_face": "each element's outermost atom lies at a depth of 0.0 Å for O, 0.5 Å for Mg and 1.1 Å for W", "note": "The lattice lengths are the unstrained crystal's, and the bare levels the strained film's.", "hse06_gap_eV": 4.81, "r2scan_rvv10_gap_without_spin_orbit_coupling_eV": 3.78, "spin_orbit_coupling_included": true, "bare_ionisation_energy_eV": 7.69, "bare_electron_affinity_eV": 2.87}, "fit": "2 cells of MgWO₄(010) on 2 of Mg₄Ta₂O₉(0001), with [001] along [11-20], in 45.7 Å² and 186 atoms; the film is strained by +4.7% and −4.5% in the plane and +0.5% along its normal", "values": {"valence_offset_eV": -0.49, "conduction_offset_eV": -1.56, "work_of_separation_J_per_m2": 1.08, "shortest_distance_across_A": 2.01, "interface_dipole_eV": 0.76, "alignment": "staggered (type II), with the lower conduction edge in MgWO₄ and the higher valence edge in Mg₄Ta₂O₉"}, "standard_errors": {}, "definitions": {"valence_offset_eV": "The film's valence edge less the substrate's.", "conduction_offset_eV": "The film's conduction edge less the substrate's.", "work_of_separation_J_per_m2": "The energy to part the interface into two relaxed slabs, with the film still strained.", "shortest_distance_across_A": "The shortest distance between an atom of the substrate and one of the film.", "interface_dipole_eV": "How far joining raises the film's levels against the substrate's, from where a common vacuum level puts them."}, "search": ["the learned potential PET-MAD, with D3's dispersion, relaxed 32 placings, and has a work of separation of 1.17 J/m² for this one", "Mg₄Ta₂O₉ ends, before relaxing and in one cell of its face, in Mg, O₃ at 1.0 Å, Ta at 1.8 Å, Mg at 2.4 Å", "MgWO₄ ends, before relaxing and in one cell of its face, in MgO₂, W at 1.1 Å, O₂ at 1.5 Å, O₂ at 2.7 Å"], "other_endings": [], "bonding": "shortest distance across 2.01 Å (O–Mg, the film's atom first); contacts within 1.17 times their covalent radii and 0.7 Å of both atoms' shortest: O–Mg 4.4 per nm² at 2.01 Å, Mg–O 4.4 per nm² at 2.11–2.17 Å", "structure": {"cell_A": [[5.135, 0.0, 0.0], [0.0, 8.895, 0.0], [0.0, 0.0, 56.0]], "symbols": "Mg O O O Ta Mg O O O Mg Ta O O O Mg Mg O O O Ta Mg O O O Mg Ta O O O Mg Mg O O O Ta Mg O O O Mg Ta O O O Mg Mg O O O Ta Mg O O O Mg Ta O O O Mg Mg O O O Ta Mg O O O Mg Ta O O O Mg Mg O O O Ta Mg O O O Mg Ta O O O Mg O O Mg W O O O O W Mg O O O O Mg W O O O O W Mg O O O O Mg W O O O O W Mg O O O O Mg W O O O O W Mg O O O O Mg W O O O O W Mg O O O O Mg W O O O O W Mg O O O O Mg W O O O O W Mg O O O O Mg W O O O O W Mg O O", "substrate_atoms": 90, "positions_from_the_learned_potential_A": [[5.13, 2.96, 6.68], [4.19, 1.39, 7.06], [1.68, 0.12, 7.06], [1.84, 2.93, 7.06], [5.13, 8.89, 7.89], [2.57, 1.48, 8.43], [3.32, 3.15, 9.38], [0.75, 1.3, 9.38], [3.64, 8.89, 9.38], [5.13, 2.96, 10.25], [0.0, 8.89, 10.88], [1.6, 3.02, 11.7], [4.28, 4.32, 11.7], [4.39, 1.55, 11.7], [2.57, 1.48, 12.65], [5.14, 2.96, 13.1], [0.97, 1.42, 14.05], [3.42, 0.13, 14.05], [3.32, 2.9, 14.05], [0.0, 0.0, 14.86], [2.57, 1.48, 15.53], [4.39, 1.29, 16.36], [1.82, 3.16, 16.36], [1.49, 0.0, 16.36], [5.14, 2.96, 17.2], [0.0, 0.0, 17.87], [3.54, 3.02, 18.67], [0.85, 4.32, 18.67], [0.75, 1.55, 18.67], [2.57, 1.48, 19.63], [5.14, 2.96, 20.08], [4.17, 1.42, 21.03], [1.72, 0.13, 21.03], [1.82, 2.9, 21.03], [5.12, 8.89, 21.85], [2.56, 1.48, 22.46], [3.25, 3.14, 23.36], [0.78, 1.3, 23.36], [3.63, 0.01, 23.29], [5.07, 2.99, 24.19], [0.0, 0.05, 24.84], [1.87, 3.16, 26.13], [4.35, 4.47, 25.45], [4.37, 1.62, 25.47], [2.68, 1.39, 26.31], [2.57, 7.41, 6.68], [1.62, 5.83, 7.06], [4.24, 4.57, 7.06], [4.4, 7.37, 7.06], [2.57, 4.44, 7.89], [5.13, 5.93, 8.43], [0.75, 7.6, 9.38], [3.31, 5.75, 9.38], [1.07, 4.44, 9.38], [2.57, 7.41, 10.25], [2.57, 4.45, 10.88], [4.17, 7.47, 11.7], [1.72, 8.77, 11.7], [1.82, 6.0, 11.7], [5.14, 5.93, 12.65], [2.57, 7.41, 13.1], [3.54, 5.87, 14.05], [0.85, 4.57, 14.05], [0.75, 7.34, 14.05], [2.57, 4.45, 14.86], [5.14, 5.93, 15.53], [1.82, 5.73, 16.36], [4.39, 7.61, 16.36], [4.05, 4.45, 16.36], [2.57, 7.41, 17.2], [2.57, 4.45, 17.87], [0.97, 7.47, 18.67], [3.42, 8.77, 18.67], [3.32, 6.0, 18.67], [5.14, 5.93, 19.63], [2.57, 7.41, 20.08], [1.6, 5.87, 21.03], [4.28, 4.57, 21.03], [4.39, 7.34, 21.03], [2.57, 4.46, 21.87], [0.01, 5.93, 22.52], [0.77, 7.63, 23.37], [3.3, 5.75, 23.3], [1.09, 4.42, 23.38], [2.58, 7.38, 24.21], [2.57, 4.44, 24.9], [4.06, 7.6, 25.52], [1.48, 8.78, 26.02], [1.8, 5.98, 25.62], [5.06, 6.09, 26.17], [2.63, 7.09, 49.32], [0.82, 4.91, 49.32], [4.29, 8.22, 48.84], [1.72, 6.0, 48.24], [0.17, 7.0, 47.77], [3.27, 4.99, 47.77], [0.72, 5.0, 46.56], [2.72, 6.99, 46.56], [4.29, 6.0, 46.14], [1.72, 3.78, 45.27], [3.53, 4.85, 45.01], [5.06, 7.15, 45.01], [2.47, 7.14, 43.62], [0.98, 4.86, 43.62], [4.29, 8.22, 43.39], [1.72, 6.0, 42.46], [0.12, 6.99, 42.1], [3.33, 5.01, 42.1], [0.76, 5.01, 40.86], [2.69, 6.99, 40.85], [4.29, 6.0, 40.49], [1.72, 3.78, 39.56], [3.55, 4.86, 39.34], [5.04, 7.14, 39.34], [2.47, 7.14, 37.94], [0.98, 4.86, 37.94], [4.29, 8.22, 37.71], [1.72, 6.0, 36.78], [0.12, 6.99, 36.42], [3.33, 5.01, 36.42], [0.76, 5.01, 35.18], [2.69, 6.99, 35.17], [4.29, 6.0, 34.81], [1.72, 3.78, 33.88], [3.55, 4.86, 33.65], [5.04, 7.14, 33.66], [2.49, 7.14, 32.23], [0.97, 4.84, 32.23], [4.3, 8.23, 32.04], [1.7, 6.02, 31.1], [0.12, 6.97, 30.74], [3.34, 5.0, 30.75], [0.72, 4.92, 29.5], [2.66, 6.97, 29.46], [4.24, 5.88, 29.15], [1.65, 3.69, 28.18], [3.39, 4.84, 28.02], [0.03, 6.93, 27.97], [2.63, 2.64, 49.32], [0.82, 0.46, 49.32], [4.29, 3.78, 48.84], [1.72, 1.55, 48.24], [0.17, 2.55, 47.77], [3.27, 0.55, 47.77], [0.72, 0.55, 46.56], [2.72, 2.55, 46.56], [4.29, 1.55, 46.14], [1.72, 8.22, 45.27], [3.53, 0.4, 45.01], [5.06, 2.7, 45.01], [2.47, 2.69, 43.62], [0.98, 0.41, 43.62], [4.29, 3.78, 43.39], [1.72, 1.55, 42.46], [0.12, 2.55, 42.1], [3.33, 0.56, 42.1], [0.76, 0.56, 40.86], [2.69, 2.55, 40.85], [4.29, 1.55, 40.49], [1.72, 8.23, 39.56], [3.55, 0.41, 39.34], [5.04, 2.69, 39.34], [2.47, 2.69, 37.94], [0.98, 0.41, 37.94], [4.29, 3.78, 37.71], [1.72, 1.55, 36.78], [0.12, 2.55, 36.42], [3.33, 0.56, 36.42], [0.76, 0.56, 35.18], [2.69, 2.55, 35.17], [4.29, 1.55, 34.81], [1.72, 8.23, 33.88], [3.55, 0.41, 33.65], [5.04, 2.69, 33.66], [2.48, 2.69, 32.26], [0.97, 0.38, 32.21], [4.3, 3.77, 32.05], [1.72, 1.58, 31.1], [0.09, 2.48, 30.75], [3.31, 0.54, 30.74], [0.69, 0.47, 29.41], [2.6, 2.5, 29.49], [4.27, 1.47, 29.13], [1.67, 8.13, 28.12], [3.33, 0.47, 27.95], [5.0, 2.67, 28.07]], "relaxed_positions_A": [[5.13, 2.96, 6.68], [4.19, 1.39, 7.06], [1.68, 0.12, 7.06], [1.84, 2.93, 7.06], [5.13, 8.89, 7.89], [2.57, 1.48, 8.43], [3.32, 3.15, 9.38], [0.75, 1.3, 9.38], [3.64, 8.89, 9.38], [5.13, 2.96, 10.25], [0.0, 8.89, 10.88], [1.6, 3.02, 11.7], [4.28, 4.32, 11.7], [4.39, 1.55, 11.7], [2.57, 1.48, 12.65], [5.14, 2.96, 13.1], [0.97, 1.42, 14.05], [3.42, 0.13, 14.05], [3.32, 2.9, 14.05], [0.0, 0.0, 14.86], [2.57, 1.48, 15.53], [4.39, 1.29, 16.36], [1.82, 3.16, 16.36], [1.49, 0.0, 16.36], [5.14, 2.96, 17.2], [0.0, 0.0, 17.87], [3.54, 3.02, 18.67], [0.85, 4.32, 18.67], [0.75, 1.55, 18.67], [2.57, 1.48, 19.63], [5.14, 2.96, 20.08], [4.17, 1.42, 21.03], [1.72, 0.13, 21.03], [1.82, 2.9, 21.03], [5.12, 8.89, 21.84], [2.56, 1.48, 22.46], [3.25, 3.14, 23.37], [0.79, 1.31, 23.37], [3.64, 0.01, 23.29], [5.06, 3.0, 24.18], [0.01, 0.06, 24.84], [1.89, 3.16, 26.15], [4.35, 4.47, 25.45], [4.37, 1.62, 25.47], [2.69, 1.39, 26.29], [2.57, 7.41, 6.68], [1.62, 5.83, 7.06], [4.24, 4.57, 7.06], [4.4, 7.37, 7.06], [2.57, 4.44, 7.89], [5.13, 5.93, 8.43], [0.75, 7.6, 9.38], [3.31, 5.75, 9.38], [1.07, 4.44, 9.38], [2.57, 7.41, 10.25], [2.57, 4.45, 10.88], [4.17, 7.47, 11.7], [1.72, 8.77, 11.7], [1.82, 6.0, 11.7], [5.14, 5.93, 12.65], [2.57, 7.41, 13.1], [3.54, 5.87, 14.05], [0.85, 4.57, 14.05], [0.75, 7.34, 14.05], [2.57, 4.45, 14.86], [5.14, 5.93, 15.53], [1.82, 5.73, 16.36], [4.39, 7.61, 16.36], [4.05, 4.45, 16.36], [2.57, 7.41, 17.2], [2.57, 4.45, 17.87], [0.97, 7.47, 18.67], [3.42, 8.77, 18.67], [3.32, 6.0, 18.67], [5.14, 5.93, 19.63], [2.57, 7.41, 20.08], [1.6, 5.87, 21.03], [4.28, 4.57, 21.03], [4.39, 7.34, 21.03], [2.57, 4.46, 21.86], [0.01, 5.93, 22.52], [0.77, 7.63, 23.38], [3.31, 5.74, 23.3], [1.09, 4.43, 23.39], [2.6, 7.37, 24.19], [2.57, 4.43, 24.9], [4.06, 7.61, 25.53], [1.47, 8.79, 26.06], [1.81, 5.98, 25.62], [5.07, 6.1, 26.13], [2.59, 7.04, 49.34], [0.78, 4.86, 49.34], [4.25, 8.18, 48.86], [1.68, 5.95, 48.26], [0.13, 6.96, 47.79], [3.23, 4.95, 47.79], [0.68, 4.96, 46.58], [2.68, 6.95, 46.57], [4.25, 5.95, 46.16], [1.68, 3.73, 45.29], [3.49, 4.8, 45.03], [5.02, 7.1, 45.03], [2.43, 7.1, 43.63], [0.94, 4.81, 43.64], [4.25, 8.18, 43.41], [1.68, 5.95, 42.48], [0.08, 6.95, 42.11], [3.29, 4.96, 42.11], [0.72, 4.96, 40.88], [2.65, 6.95, 40.87], [4.25, 5.96, 40.51], [1.69, 3.73, 39.58], [3.51, 4.81, 39.35], [5.0, 7.1, 39.35], [2.43, 7.1, 37.95], [0.94, 4.81, 37.96], [4.25, 8.18, 37.73], [1.68, 5.95, 36.8], [0.08, 6.95, 36.43], [3.29, 4.96, 36.43], [0.72, 4.96, 35.2], [2.65, 6.95, 35.19], [4.25, 5.96, 34.83], [1.69, 3.73, 33.9], [3.51, 4.81, 33.67], [5.0, 7.1, 33.67], [2.44, 7.1, 32.24], [0.93, 4.81, 32.26], [4.25, 8.18, 32.04], [1.67, 5.95, 31.11], [0.09, 6.94, 30.75], [3.3, 4.97, 30.76], [0.72, 4.91, 29.52], [2.67, 6.97, 29.47], [4.23, 5.91, 29.15], [1.66, 3.7, 28.18], [3.4, 4.84, 28.05], [0.03, 6.93, 27.96], [2.59, 2.59, 49.34], [0.78, 0.42, 49.34], [4.25, 3.73, 48.86], [1.68, 1.51, 48.26], [0.13, 2.51, 47.79], [3.23, 0.5, 47.79], [0.68, 0.51, 46.58], [2.68, 2.5, 46.57], [4.25, 1.51, 46.16], [1.68, 8.18, 45.29], [3.49, 0.35, 45.03], [5.02, 2.66, 45.03], [2.43, 2.65, 43.63], [0.94, 0.36, 43.64], [4.25, 3.73, 43.41], [1.68, 1.51, 42.48], [0.08, 2.5, 42.11], [3.29, 0.51, 42.11], [0.72, 0.51, 40.88], [2.65, 2.5, 40.87], [4.25, 1.51, 40.51], [1.69, 8.18, 39.58], [3.51, 0.36, 39.35], [5.0, 2.65, 39.35], [2.43, 2.65, 37.95], [0.94, 0.36, 37.96], [4.25, 3.73, 37.73], [1.68, 1.51, 36.8], [0.08, 2.5, 36.43], [3.29, 0.51, 36.43], [0.72, 0.51, 35.2], [2.65, 2.5, 35.19], [4.25, 1.51, 34.83], [1.69, 8.18, 33.9], [3.51, 0.36, 33.67], [5.0, 2.65, 33.67], [2.44, 2.65, 32.26], [0.93, 0.34, 32.24], [4.25, 3.72, 32.04], [1.69, 1.51, 31.11], [0.06, 2.47, 30.77], [3.27, 0.51, 30.75], [0.69, 0.47, 29.44], [2.62, 2.51, 29.51], [4.26, 1.51, 29.14], [1.67, 8.15, 28.12], [3.34, 0.47, 27.96], [5.02, 2.67, 28.07]], "largest_force_eV_per_A": 0.018}, "run_times": ["structure search with the learned potential PET-MAD and D3 (186 atoms): 279 s on 16 vCPUs (Intel Xeon).", "r²SCAN+rVV10 potentials and edges of a bulk crystal in our DFT code, 2 runs (12 to 30 atoms): 5 to 8 s each on 16 vCPUs (AMD EPYC).", "HSE06 band edges of a bulk crystal in our DFT code (30 atoms): 26 s on 60 vCPUs (AMD EPYC).", "HSE06 band edges of a bulk crystal in our DFT code (12 atoms): 13 s on 16 vCPUs (AMD EPYC).", "r²SCAN+rVV10 relaxation of a slab in our DFT code, 3 runs (90 to 186 atoms): 70 to 574 s each on 16 vCPUs (AMD EPYC).", "r²SCAN+rVV10 single point of a slab in our DFT code, 3 runs (90 to 186 atoms): 48 to 292 s each on 16 vCPUs (AMD EPYC)."]}